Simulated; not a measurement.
{"formula": "ScRuIn3", "space_group": "Pm-3m", "property": "orbital make-up of the electronic states", "method": {"name": "r²SCAN, with Löwdin's projections of the states", "program": "our DFT code", "known_error": "In our tests on 61 crystals, our DFT code and VASP agreed within 0.05 eV on a centre and 1 point on a share nine times in ten, but another choice of orbitals often changes a share by 10 to 60% of itself, and typically moves a centre by 0.1 eV, or by 0.3 for an early metal's d and 0.7 for a metal's p."}, "notes": ["Our DFT code projects the states on free atoms' orbitals, made orthogonal by Löwdin's method, and our own script averages over energy, so counts and shares are approximate.", "A shell's centre is the mean energy of the middle 80% of its filled states, over all its element's atoms, and its marks are the means around their 10% and 90% points. Its count includes its share of the bonds, so a formally empty shell has one too.", "Energies are from the Fermi level, and states are counted down to −12 eV, or −17 for Sc 3d, In 5s and In 5p. A shell may have gaps between its marks, so its centre is a mean and needn't be a level. Weight in a distant band can pull a mark far out, and the centre too.", "Densities of states are of both spins, and are converged to about 5%, except beside narrow peaks and in dips. Those at the Fermi level are averaged over about 0.1 eV, so beside a steep edge they take in its tail.", "The rest of the states lies in shells that aren't named, such as most elements' outer s, or in no orbital, as between the atoms. Most metals' empty p shells aren't projected on, so their neighbours' counts and shares take in part of that weight.", "The d shell of Sc is wide enough to take in part of the neighbours' states, so its weight in the filled states and at the Fermi level can be too high.", "These states are calculated without spin–orbit coupling, which would split In 5p."], "structure": {"cell": {"a": 6.682}, "sites": [["Sc", "3c", 0, 0.5, 0.5], ["Ru", "3d", 0.5, 0, 0], ["In", "1b", 0.5, 0.5, 0.5], ["In", "8g", 0.225, 0.225, 0.225]], "relaxed_in": "r²SCAN", "starting_structure": "a guess, made by putting other elements into a structure that a learned potential had relaxed, and scaling its cell"}, "values": {"filled_shells": {"Sc 3d": {"electrons_per_atom": 2.0, "centre_eV": -2.01, "lower_mark_eV": -5.6, "upper_mark_eV": -0.5}, "Ru 4d": {"electrons_per_atom": 7.6, "centre_eV": -1.89, "lower_mark_eV": -3.8, "upper_mark_eV": -0.8}, "In 5s": {"electrons_per_atom": 1.0, "centre_eV": -6.22, "lower_mark_eV": -8.8, "upper_mark_eV": -2.7}, "In 5p": {"electrons_per_atom": 2.1, "centre_eV": -3.42, "lower_mark_eV": -7.4, "upper_mark_eV": -0.9}}, "states_at_the_fermi_level_per_eV_per_atom": 0.29, "mean_states_per_eV_per_atom_in_ranges_from_the_fermi_level": {"−1.5 to 0 eV": 0.74, "−0.3 to 0 eV": 0.33, "0 to 0.3 eV": 0.41, "0 to 1.5 eV": 0.7}, "shares_at_the_fermi_level_percent": {"Ru 4d": 34, "In 5p": 33, "Sc 3d": 25, "In 5s": 4, "the rest": 4}, "states_at_the_fermi_level_per_eV_per_atom_of_its_element": {"Sc 3d": 0.36, "Ru 4d": 0.5, "In 5s": 0.022, "In 5p": 0.16}}, "ground_state": {"method": "r²SCAN", "program": "our DFT code", "energy_above_hull_meV_per_atom": 30, "magnetic_order": "none"}, "notes_on_the_results": {"notes": ["Within 1.5 eV of the Fermi level the density of states, per eV and atom and averaged over about 0.1 eV, is highest (1.58) at −1.45 eV. It stays above half of that from −1.88 to −0.78 eV, which reaches beyond those 1.5 eV. Within 1.5 eV of the Fermi level it is lowest (0.29) at −0.05 eV."]}, "run_times": {"this_property": ["Our DFT code, r²SCAN single point with density of states (15 atoms, 6×6×6 k-mesh, 10×10×10 k-mesh for the density of states): 23 s on 16 vCPUs (Intel Xeon)."]}}